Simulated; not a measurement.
{"formula": "Y4PdS2", "space_group": "Cmcm", "property": "Bader charges", "method": {"name": "r²SCAN, with Bader's analysis of the density", "program": "our DFT code", "known_error": "In our tests on over 100 crystals, our DFT code's and VASP's mean charges of an element differed by 0.01 e in the median, and by about 0.3 e at most, in perchlorates, where our DFT code's match a calculation with all the electrons."}, "notes": ["Sites are numbered by element in the order of the structure's list, and are given only where an element's atoms differ by 0.05 e or more.", "A Bader charge is not an oxidation state: in a salt it's usually smaller, and in an alloy it also counts how the atoms share the space.", "Our own script averages the atoms' charges, and gives any maximum of the density on a bond between two like atoms of a non-metal or metalloid to those atoms.", "Electrons between the atoms, as in an electride, count as an atom's unless the density has a maximum there."], "caution": "The crystal's structure or ground state is in some doubt; see the notes after the results.", "structure": {"cell": {"a": 3.829, "b": 12.771, "c": 13.684}, "sites": [["Y", "4a", 0, 0, 0], ["Y", "4c", 0, 0.4457, 0.25], ["Y", "8f", 0, 0.2806, 0.6234], ["Pd", "4c", 0, 0.1095, 0.25], ["S", "8f", 0, 0.3616, 0.0614]], "relaxed_in": "r²SCAN", "starting_structure": "a guess, made by putting other elements into another crystal's structure, and relaxing or resizing it with learned potentials"}, "values": {"mean_charges_e": {"Y": 1.53, "Pd": -2.67, "S": -1.72}, "charges_of_unlike_sites_e": {"Y1": 1.63, "Y2": 1.46, "Y3": 1.51}, "mean_basin_volumes_Å3": {"Y": 18.3, "Pd": 39.5, "S": 27.2}}, "ground_state": {"method": "r²SCAN", "program": "our DFT code", "energy_above_hull_meV_per_atom": 8, "magnetic_order": "ferromagnetic", "kind_of_order_is_decided_in_this_method": false}, "notes_on_the_results": {"notes": ["The remaining notes are on the crystal's structure and ground state.", "The magnetic order is undecided, since the lowest states are too close to rank with confidence. DFT often gives a metal weak moments that the real one lacks, so this one's may not be real."]}, "run_times": {"this_property": ["Our DFT code, r²SCAN single point with Bader charges (14 atoms, 324 k-points, spin-polarised): 67 s on 16 vCPUs (AMD EPYC)."]}}